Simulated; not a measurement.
{"fragment": "SiHCl2", "formula": "SiHCl2", "covered_by": "F*, about 17.7 a nm²", "face": "MnP-type RhSi(011)", "about": "Part of a network of reactions for the thermal atomic layer deposition of RhSi on itself. The slab was cut from the crystal at rev-vdW-DF2's lattice (a = 5.570, b = 3.107, c = 6.393 Å), and is 7.0 Å thick, with its lowest 50% of atoms held and Si outermost. In rev-vdW-DF2 it had the lowest surface energy of 38 endings of 9 low-index faces that aren't polar, each in its smallest cell, at chemical potentials midway between those of the film's equilibria with its two neighbouring solids. In rev-vdW-DF2's tests of this slab with Cl, CO and an adatom, a finer k-mesh than the energies' moved an energy of adsorption by up to 0.02 eV (1.2%), and more held layers by 0.05 eV (3.8%), where the percentages are of those energies' mean size. The film is taken to be this form of the crystal, though it may grow in another, or be amorphous.", "method": "Plane-wave PAW DFT. rev-vdW-DF2 made the structures and vibrations, from starts that learned potentials proposed, and r²SCAN+rVV10, optB88-vdW and RPBE are single points on those structures. optB88-vdW is close kin to rev-vdW-DF2, so their agreement shows little. RPBE has no dispersion, so it binds large fragments too weakly, to the slab and to each other. A star marks what is adsorbed. Energies are electronic, with no zero-point energy unless they say so. PET-MAD ran with D3 dispersion.", "no_result": "In DFT no start left it on the surface with the layer and the slab whole, and with no bond to a spectator that would count here as another species. That doesn't show that it can't bind.", "run_times": ["a search for a fragment's layers with the learned potential PET-MAD (128 atoms): 7,575 s on 16 vCPUs (AMD EPYC).", "anneals by molecular dynamics, and relaxations with a learned potential, and not DFT (124 atoms): 117 s on one shared H100.", "relaxations with a learned potential, and not DFT, 2 runs (124 to 128 atoms): 3 to 4 s each on one shared H100.", "rev-vdW-DF2 relaxation of a slab, 4 runs (124 to 128 atoms): 152 to 1,205 s each on 16 vCPUs (AMD EPYC, Intel Xeon).", "rev-vdW-DF2 single point on a slab, with a search for lower electronic states, 3 runs (124 atoms): 72 to 488 s each on 16 vCPUs (AMD EPYC).", "a search for a fragment's poses with the learned potential PET-MAD (100 atoms): 365 s on 16 vCPUs (Intel Xeon).", "a search for a fragment's poses among spectators with the learned potential PET-MAD (128 atoms): 2,955 s on 16 vCPUs (AMD EPYC).", "r²SCAN+rVV10 single point on a slab, with a search for lower electronic states (124 atoms): 219 s on 16 vCPUs (AMD EPYC).", "optB88-vdW single point on a slab, with a search for lower electronic states (124 atoms): 88 s on 16 vCPUs (AMD EPYC).", "RPBE single point on a slab, with a search for lower electronic states (124 atoms): 53 s on 16 vCPUs (Intel Xeon)."]}